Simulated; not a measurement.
{"series": "Adsorption of HCOOH on the Cl-ended (100) faces of Si and Ge", "what_changes": "the share of Ge", "about": "These values are gathered from the members' own records, and the series may have further members that aren't given here. A pair of members is compared in the methods that have both. The methods disagree on it if two put it in opposite orders, each by more than any stated margin, and it's otherwise too close to tell if one is within that margin. Signs are counted likewise. A percentage is null where the mean size is within the margin. Agreement between methods doesn't show that they're right.", "quantities": [{"quantity": "adsorption energy, in eV", "methods_and_checks": ["Plane-wave PAW DFT, with one adsorbate in a periodic slab's cell. A learned potential proposed the poses, r²SCAN+rVV10 relaxed the best, and the other functionals took its lowest structure, which they relaxed again on metals and left as it was elsewhere, so another form may be lower in them. Each value is for the lowest structure found in which the adsorbate stays whole, counted from the clean slab and the free adsorbate, and is negative for binding. A member that reacted in every start, or in effect in its lowest structure, is missing. Reactions weren't searched for and no barrier was calculated, so a member with no remark on a lower product may be only metastable too. Members can also differ in their cell, as each one's coverage shows, and unlike surfaces in their slab's thickness and in how fully they're ended."], "members": [{"member": "Si(100)-(2×1), with one Cl on each dimer atom", "note": "0.8 per nm²; no bond to the surface; the search also met a lower product of a reaction, at -0.33 eV in r²SCAN+rVV10; its class is unchecked against measurements", "r²SCAN+rVV10": -0.24, "rev-vdW-DF2": -0.18, "RPBE-D3": -0.18, "HSE06-D3": -0.2, "ωB97M-V": -0.22}, {"member": "Si₀.₅Ge₀.₅(100)-(2×1), with one Cl on each dimer atom", "note": "0.8 per nm²; hydrogen-bonded; its class is unchecked against measurements", "r²SCAN+rVV10": -0.46, "rev-vdW-DF2": -0.39, "RPBE-D3": -0.25, "HSE06-D3": -0.39, "ωB97M-V": -0.52}, {"member": "Ge(100)-(2×1), with one Cl on each dimer atom", "note": "0.8 per nm²; hydrogen-bonded; its class is unchecked against measurements", "r²SCAN+rVV10": -0.53, "rev-vdW-DF2": -0.44, "RPBE-D3": -0.31, "HSE06-D3": -0.45, "ωB97M-V": -0.58}], "agreement": {"margin": 0.05, "all methods": {"on_each_member's_sign": {"agree": 3, "disagree": 0}, "on_each_pair's_order": {"agree": 2, "disagree": 0, "too_close_to_tell": 1}}, "rev-vdW-DF2 against r²SCAN+rVV10": {"on_each_member's_sign": {"agree": 3, "disagree": 0}, "on_each_pair's_order": {"agree": 2, "disagree": 0, "too_close_to_tell": 1}, "mean_difference": 0.0733, "mean_absolute_difference_as_percent_of_the_mean_size": 17.9, "mean_absolute_difference_in_changes_between_members_as_percent_of_their_mean_size": 10.3}, "RPBE-D3 against r²SCAN+rVV10": {"on_each_member's_sign": {"agree": 3, "disagree": 0}, "on_each_pair's_order": {"agree": 3, "disagree": 0}, "mean_difference": 0.163, "mean_absolute_difference_as_percent_of_the_mean_size": 39.8, "mean_absolute_difference_in_changes_between_members_as_percent_of_their_mean_size": 55.2}, "HSE06-D3 against r²SCAN+rVV10": {"on_each_member's_sign": {"agree": 3, "disagree": 0}, "on_each_pair's_order": {"agree": 3, "disagree": 0}, "mean_difference": 0.0633, "mean_absolute_difference_as_percent_of_the_mean_size": 15.4, "mean_absolute_difference_in_changes_between_members_as_percent_of_their_mean_size": 13.8}, "ωB97M-V against r²SCAN+rVV10": {"on_each_member's_sign": {"agree": 3, "disagree": 0}, "on_each_pair's_order": {"agree": 3, "disagree": 0}, "mean_difference": -0.03, "mean_absolute_difference_as_percent_of_the_mean_size": 10.6, "mean_absolute_difference_in_changes_between_members_as_percent_of_their_mean_size": 27.6}}}]}